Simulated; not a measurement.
{"material": "amorphous Sb₁₅Se₇₄.₈S₁₀.₂", "family": "chalcogenide glasses", "design": {"Ge": 0, "As": 0, "Sb": 15, "Si": 0, "Ga": 0, "chalcogens": {"Se": 88, "S": 12}}, "nominal_atomic_percent": {"Sb": 15, "Se": 74.8, "S": 10.2}, "method": "One small cell of this glass. Two learned potentials were used, both NEPs fitted to r²SCAN-D3. The second is the first, fitted further with 1,739 structures of Sb with S, Se or Te. The second quenched this cell from the melt, at the density of its own larger glasses. The first's quench, which is also among the runs, only gave the glass's own record its density. r²SCAN-D3 in the DFT code relaxed the atoms without spin, with the volume held, and HSE06 was run on the result. A gap lies between a cell's highest filled and lowest empty levels at Γ. The gap without tail states leaves about four orbitals per hundred atoms out of each band. The formation energy is from the elements' crystals, with no correction. The quench is many orders of magnitude faster than any real melt's, and the glass has no hydrogen or pores, so a deposited film may be denser or lighter. This composition may crystallise or unmix when it is really melted. The potentials' structures are approximate, which can leave the gaps a little too narrow, and the second's haven't been compared with measurements. No glass with Sb and without Ge was compared with measurements.", "check_against_measurements": "None of these values has been checked against measurements.", "atoms_in_the_cell": {"S": 8, "Sb": 12, "Se": 59}, "shows_crystalline_order": false, "formation_energy_ev_per_atom": -0.005, "r2scan_gap_ev": null, "r2scan_gap_without_tail_states_ev": 1.608, "hse06_gap_ev": null, "hse06_gap_without_tail_states_ev": 2.157, "relaxation": {"converged": true, "largest_force_left_ev_per_angstrom": 0.026}, "structure_from_the_learned_potential": {"cubic_cell_side_angstrom": 13.551, "positions_angstrom": {"S": [[0.896, 9.883, 7.624], [13.486, 6.923, 10.728], [6.938, 6.875, 2.238], [12.044, 2.063, 0.796], [1.326, 13.424, 1.274], [8.73, 1.756, 2.104], [12.123, 6.832, 7.358], [9.325, 4.267, 12.996]], "Sb": [[0.907, 2.06, 9.291], [12.318, 5.234, 9.242], [0.478, 4.128, 0.211], [5.622, 8.19, 11.45], [0.561, 7.779, 0.774], [3.156, 12.922, 11.195], [3.268, 5.41, 11.092], [4.142, 8.929, 6.423], [9.736, 1.84, 13.336], [0.543, 9.925, 10.104], [13.347, 0.474, 12.924], [3.179, 13.162, 7.186]], "Se": [[6.592, 8.588, 9.008], [11.713, 2.022, 10.322], [8.813, 10.027, 12.02], [0.187, 0.738, 6.945], [10.978, 0.385, 8.825], [7.099, 3.529, 6.17], [11.761, 9.507, 2.441], [0.875, 12.563, 9.935], [7.024, 10.572, 4.72], [1.826, 7.937, 7.178], [1.629, 2.243, 12.142], [0.49, 2.362, 5.321], [4.552, 13.095, 3.705], [6.878, 12.712, 3.733], [7.555, 1.6, 9.161], [5.441, 2.641, 13.471], [3.134, 9.782, 4.122], [8.772, 7.645, 3.222], [11.501, 10.178, 9.741], [4.167, 1.174, 5.318], [10.451, 12.745, 3.612], [11.647, 11.802, 5.368], [8.297, 11.031, 6.646], [9.452, 6.723, 10.456], [5.49, 12.157, 8.005], [3.528, 1.513, 8.917], [11.841, 2.752, 4.578], [12.918, 5.974, 2.355], [5.75, 8.657, 1.662], [2.661, 4.65, 3.363], [5.209, 0.318, 0.236], [10.33, 10.004, 6.125], [8.934, 13.38, 9.827], [10.673, 5.87, 6.027], [5.06, 6.655, 5.517], [12.265, 7.088, 12.58], [1.083, 4.499, 8.396], [10.082, 8.239, 1.36], [7.838, 3.72, 2.402], [8.26, 7.059, 8.438], [4.416, 11.076, 9.81], [3.604, 8.131, 2.569], [5.981, 4.252, 8.099], [2.489, 5.956, 0.051], [2.801, 10.733, 12.72], [1.481, 11.239, 1.076], [10.877, 3.574, 6.537], [3.273, 7.89, 10.375], [5.524, 3.331, 2.18], [1.756, 2.889, 2.158], [7.743, 1.378, 6.813], [8.932, 4.422, 10.839], [7.699, 11.261, 0.096], [0.841, 5.904, 4.187], [4.081, 5.29, 7.156], [10.96, 11.056, 11.826], [11.257, 11.66, 1.646], [5.777, 5.621, 11.772], [6.934, 13.103, 12.356]]}}, "structure_relaxed_by_dft": {"cubic_cell_side_angstrom": 13.551, "positions_angstrom": {"S": [[0.376, 9.839, 7.082], [0.123, 5.945, 10.832], [6.984, 7.477, 1.455], [12.437, 1.713, 1.172], [1.55, 13.006, 0.526], [9.332, 2.652, 2.823], [12.165, 6.769, 7.491], [10.779, 4.74, 0.279]], "Sb": [[0.595, 1.65, 9.087], [12.035, 4.947, 9.234], [0.721, 3.846, 0.273], [5.392, 8.009, 11.241], [1.018, 7.593, 0.688], [2.743, 12.222, 11.157], [3.348, 5.105, 10.846], [3.652, 9.611, 6.073], [10.138, 2.356, 0.432], [0.082, 9.512, 9.523], [13.19, 0.519, 12.646], [3.282, 13.09, 7.165]], "Se": [[7.151, 8.618, 9.392], [11.574, 2.527, 11.243], [9.127, 9.62, 12.631], [0.184, 0.427, 6.725], [10.762, 1.041, 9.597], [7.365, 3.79, 7.192], [11.774, 9.5, 2.812], [0.396, 12.075, 10.005], [6.815, 10.784, 4.63], [1.643, 8.049, 6.689], [1.685, 2.08, 12.081], [0.636, 2.115, 5.167], [4.148, 13.363, 3.727], [6.386, 12.761, 3.425], [7.207, 1.804, 10.201], [5.817, 2.256, 13.11], [2.794, 9.928, 3.575], [8.434, 7.516, 3.164], [11.038, 9.956, 9.416], [4.168, 1.337, 5.523], [9.916, 12.763, 2.657], [10.83, 13.12, 4.786], [8.035, 11.41, 6.558], [10.014, 6.829, 10.916], [5.49, 12.149, 8.362], [3.181, 1.21, 9.132], [12.08, 2.764, 4.38], [13.514, 5.868, 2.471], [5.55, 9.119, 1.435], [3.295, 4.474, 3.067], [5.074, 13.536, 13.27], [10.248, 11.116, 5.867], [8.835, 0.138, 10.547], [10.568, 5.912, 6.218], [5.494, 7.864, 5.574], [12.768, 7.406, 12.282], [0.815, 4.097, 8.311], [10.485, 7.714, 2.038], [7.746, 4.063, 2.26], [8.387, 6.665, 9.217], [4.023, 10.638, 9.438], [3.657, 8.067, 2.518], [5.567, 5.144, 7.967], [2.728, 5.726, 13.427], [2.581, 9.975, 12.564], [0.994, 10.891, 0.578], [10.81, 3.584, 6.197], [3.363, 7.397, 9.709], [5.828, 2.786, 1.874], [2.209, 2.672, 2.104], [6.711, 1.677, 7.898], [9.031, 5.531, 12.764], [8.06, 11.274, 0.258], [1.568, 5.659, 4.176], [4.477, 5.789, 5.994], [10.928, 10.843, 11.594], [11.555, 11.47, 1.54], [5.843, 5.437, 11.539], [6.451, 12.056, 12.163]]}}, "notes_on_the_results": {"why_null": "Values of r2scan_gap_ev and hse06_gap_ev that aren't known to be sound are left out."}, "run_times": ["the first learned potential's quench at 0.5 K/ps in LAMMPS, 4 melts to a run, 4 runs (400 to 401 atoms): 6,105 to 6,293 s each on 4 vCPUs (AMD EPYC).", "the second learned potential's quench at 0.5 K/ps in LAMMPS, 16 melts to a run: 7,442 s on 16 vCPUs (AMD EPYC).", "the second learned potential's quench of small cells in LAMMPS, 6 cells to a run: 96 s on 8 vCPUs (Intel Xeon).", "r²SCAN-D3 relaxation of the atoms in the DFT code, 6 cells to a run: 674 s on 16 vCPUs (Intel Xeon).", "HSE06 single point, 6 cells to a run: 321 s on 16 vCPUs (Intel Xeon).", "r²SCAN-D3 single point, 6 cells to a run: 325 s on 16 vCPUs (Intel Xeon)."]}